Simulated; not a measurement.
{"property": "binding of a point defect to a dislocation", "host": "Ta", "host_structure": "bcc", "dislocation": "1/2⟨111⟩ 71° mixed dislocation", "burgers_vector": "1/2⟨111⟩, 2.84 Å long", "line": "⟨111⟩", "glide_plane": "{110}", "defect": "Y in place of Ta", "series": ["Substitutes for Ta, and its vacancy, at the 1/2⟨111⟩ 71° mixed dislocation in Ta, by defect", "Y in place of Ta at the dislocations of Ta, by dislocation", "Substitutional Y at the 1/2⟨111⟩ 71° mixed dislocation in bcc elements, by host"], "definition": "The defect's energy in the perfect crystal less that at its best place found at the core, each over the same cell without it, so that a positive value means attraction. The defect is defined by the atoms added and removed, and may take any shape.", "cell": "A periodic cell of 414 atoms, 8.5 Å long along the line, has two straight dislocations of opposite sign. Each lies 19 Å from the nearest other, and the cell was strained to cancel its mean normal stresses across the line, which leaves shear stresses of up to 0.2 GPa. One dislocation takes the defect.", "method": "Plane-wave PAW DFT in our DFT code, at 0 K, with no vibrations or spin–orbit coupling. Every run has a cutoff of 330 eV (the middle of its fade, and below the program's default for many elements), with our DFT code's larger frozen core for Ta, and Gaussian smearing of 0.25 eV. PBEsol relaxed the structures, at its own lattice. The values in r²SCAN and RPBE are single points on those, scaled to each one's own volume. Each supercell's energy follows our DFT code's search for lower electronic states, magnetic ones included. The reference is a perfect supercell of 216 atoms with the same length along the line. Forces are under 0.02 eV/Å, with the atoms over 11 Å across the line from the defect held, on a 1×1×2 k-mesh that is shifted by a quarter step. Half-shifted meshes of 2×2×7 and 3×3×7 in the two cells, run from the same moments with no new search, change PBEsol's binding by -0.01 eV, which is added to each method's value. They also decide between places within 0.08 eV.", "search": "At the core the learned potential PET-MAD made 33 relaxations, from unlike sites and from random leaps. DFT relaxed 5 structures: the lowest of those and some sites picked for their strain or bonding. The perfect crystal was searched likewise, with 1 in DFT.", "known_errors": "This kind of calculation narrowly missed its check against measurements. r²SCAN gave 9 of 13 bindings within a factor of 1.5 (median error 18%), while H in Al, N in Fe, O in Ta and Ag in Al were 36 to 70% too weak. Differences between like cases had 13 of 16 signs right, but a median error of 53%, where 50% was allowed. That covers only the hosts Al, Fe, Ni, Cu, Ag, Ta and W. In a test with embedded-atom potentials, this cell bound a vacancy 14% more strongly in W and 15% more strongly in Fe than a cell over twice as wide. In 5 DFT repeats, a line at least half as long again changed the binding by 0.015 eV (3%) on average. In 11 random cases, a search twice as wide and from another seed changed none by over 0.03 eV (3%). On nine bindings in Al, Cu, Mo and W, eight of them in smaller cells, r²SCAN in VASP differed by 0.012 eV (2%) on average, and by at most 0.035 eV (9%). On 27 in Al, Nb and Ta it differed by 0.029 eV (4%) on average, and most for Fe, whose moments differed too: by 0.12 eV (14%) in Ta, and by 0.23 eV in Nb, where our DFT code found no binding. In 58 tests of r²SCAN, PBEsol and RPBE on small cells, these settings gave forces within 0.5% of those at 600 eV with the default cores.", "binding_energy_eV": {"PBEsol": 1.09, "r²SCAN": 1.13, "RPBE": 1.07}, "agreement": "All find attraction. They span 0.06 eV, or 5% of their mean size.", "by_place": {"about": "PBEsol's binding at each unlike place that it relaxed, on the relaxations' mesh, plus the finer meshes' change of the best place's binding. So the other rows can be 0.1 eV off.", "columns": ["x from the core's middle (Å)", "y", "the clean site's volume (% over the crystal's)", "nearest atoms", "binding (eV)"], "rows": [[-1.4, 1.8, 9.8, "14 Ta at 2.93–3.57 Å", 1.09], [-4.2, 1.9, 4.0, "13 Ta at 2.89–3.58 Å", 0.67], [-2.6, -12.4, -0.2, "14 Ta at 2.92–3.32 Å", 0.0, "between the dislocations"], [1.1, -0.4, -4.3, "10 Ta at 2.67–3.24 Å", -0.09], [-1.1, -0.5, -4.4, "10 Ta at 2.67–3.21 Å", -0.09]]}, "structures_in_PBEsol": {"about": "Of the main states. Atoms are given in Å from the guest, with z along the line, and at the core y normal to {110}. The crystal's nearest neighbours are 2.84 Å apart. A Löwdin charge depends on its basis, and suits only a comparison of the two places.", "clean_core": {"atoms_unlike_the_crystal's_by_common_neighbour_analysis_in_2.84_ang_of_line": {"other": 4}}, "at_the_core": {"ang_from_the_core's_middle": 2.3, "side": "away from the extra half-plane (stretched)", "clean_site's_Voronoi_volume_percent_over_the_crystal's": 9.8, "nearest_atoms": "14 Ta at 2.93–3.57 Å", "ang_off_its_site": 0.14, "host_atoms_that_moved_over_0.3_bonds": 0, "Lowdin_charge_e": -0.21, "moment_added_to_the_cell_muB": 0.0, "atoms": ["Y 0.00 0.00 0.00", "Ta 1.48 2.39 -0.82", "Ta 0.13 -2.59 -1.38", "Ta -0.03 -0.02 2.96", "Ta -0.19 -0.03 -2.96", "Ta 0.12 -2.59 1.51", "Ta -1.51 2.40 0.98", "Ta -3.13 0.17 -1.07", "Ta -2.32 -2.32 0.60", "Ta 3.11 0.06 1.24", "Ta -1.46 2.33 -1.91", "Ta 1.41 2.29 2.05", "Ta 3.06 0.06 -1.62", "Ta 2.52 -2.43 -0.32", "Ta -3.09 0.16 1.79", "Ta -2.29 -2.28 -2.24"]}, "in_the_perfect_crystal": {"nearest_atoms": "14 Ta at 2.92–3.31 Å", "ang_off_its_site": 0.0, "host_atoms_that_moved_over_0.3_bonds": 0, "Lowdin_charge_e": -0.34, "moment_added_to_the_cell_muB": 0.0, "atoms": ["Y 0.00 0.00 0.00", "Ta 0.00 0.00 -2.92", "Ta 0.00 0.00 2.92", "Ta 1.39 -2.41 -0.98", "Ta -2.79 0.00 -0.98", "Ta 2.79 0.00 0.98", "Ta -1.39 2.41 0.98", "Ta -1.40 -2.41 0.98", "Ta 1.40 2.41 -0.98", "Ta -1.35 -2.34 -1.90", "Ta -1.35 2.34 -1.90", "Ta 1.35 -2.34 1.90", "Ta 1.35 2.34 1.90", "Ta 2.71 0.00 -1.90", "Ta -2.71 0.00 1.90"]}}, "run_times": ["PBEsol relaxation of the host alone in the dipole's cell, with a search for lower electronic states, in our DFT code (414 atoms): 94 s on one H200.", "a search of a defect's sites and shapes, with the learned potential PET-MAD, 2 runs (216 to 414 atoms): 56 to 126 s each on 16 vCPUs (AMD EPYC, Intel Xeon).", "PBEsol relaxation of the defect in the dipole's cell, with a search for lower electronic states, in our DFT code, 5 runs (414 atoms): 88 to 102 s each on one H100.", "PBEsol single point of the host alone in the dipole's cell, on a finer mesh, in our DFT code (414 atoms): 33 s on one H200.", "PBEsol single point of the defect in the dipole's cell, on a finer mesh, in our DFT code (414 atoms): 31 s on one H100.", "r²SCAN single point of the defect in the dipole's cell, with a search for lower electronic states, in our DFT code (414 atoms): 142 s on one H100.", "r²SCAN single point of the host alone in the dipole's cell, with a search for lower electronic states, in our DFT code (414 atoms): 128 s on one H100.", "RPBE single point of the defect in the dipole's cell, with a search for lower electronic states, in our DFT code (414 atoms): 78 s on one H100.", "RPBE single point of the host alone in the dipole's cell, with a search for lower electronic states, in our DFT code (414 atoms): 69 s on one H200.", "PBEsol relaxation of the host alone in the perfect supercell, with a search for lower electronic states, in our DFT code (216 atoms): 680 s on 16 vCPUs (AMD EPYC).", "PBEsol relaxation of the defect in the perfect supercell, with a search for lower electronic states, in our DFT code (216 atoms): 28 s on one H100.", "PBEsol single point of the host alone in the perfect supercell, on a finer mesh, in our DFT code (216 atoms): 20 s on one H200.", "PBEsol single point of the defect in the perfect supercell, on a finer mesh, in our DFT code (216 atoms): 21 s on one H100.", "r²SCAN single point of the defect in the perfect supercell, with a search for lower electronic states, in our DFT code (216 atoms): 40 s on one H100.", "r²SCAN single point of the host alone in the perfect supercell, with a search for lower electronic states, in our DFT code (216 atoms): 1,587 s on 16 vCPUs (AMD EPYC).", "RPBE single point of the defect in the perfect supercell, with a search for lower electronic states, in our DFT code (216 atoms): 25 s on one H100.", "RPBE single point of the host alone in the perfect supercell, with a search for lower electronic states, in our DFT code (216 atoms): 688 s on 16 vCPUs (AMD EPYC)."]}